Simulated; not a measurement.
{"formula": "CsNaPH", "space_group": "P3m1", "property": "effective masses", "method": {"name": "r²SCAN+rVV10 without spin–orbit coupling or phonons, as the bare bands' conductivity masses, averaged over each edge's carriers at 300 K", "program": "The DFT code and BoltzTraP2 26.3.1", "known_error": "In our tests against HSE06 with spin–orbit coupling, r²SCAN's mean masses were 8% off for the electrons of 12 semiconductors and 13% off for the holes of nine, which were mostly too light."}, "notes": ["A carrier's mass is the harmonic mean over directions.", "The distance to the next band is the least at one k-point, among the states within 0.1 eV of the edge.", "Spin–orbit coupling splits a degenerate valence top, and can make the holes' density-of-states mass lighter.", "The remaining notes are on the crystal's structure and ground state.", "The gap in r²SCAN+rVV10 is typically 20 to 30% too narrow, by our tests."], "structure": {"cell": {"a": 5.08, "c": 4.791}, "sites": [["Cs", "1a", 0, 0, 0], ["Na", "1b", "1/3", "2/3", 0.4931], ["P", "1c", "2/3", "1/3", 0.4958], ["H", "1c", "2/3", "1/3", 0.7965]], "relaxed_in": "r²SCAN+rVV10", "starting_structure": "a guess, made by putting other elements into another crystal's structure, and relaxing or resizing it with learned potentials"}, "values": {"electron_mass_mₑ": 0.38, "electron_masses_by_direction_mₑ": {"in the ab plane": 0.33, "along c": 0.52}, "electron_density_of_states_mass_mₑ": 0.37, "effective_density_of_conduction_states_at_300_K_per_cm3": 5.7e+18, "conduction_bottom_at": "Γ", "distance_to_the_next_conduction_band_eV": 1.1, "hole_mass_mₑ": 2.2, "hole_masses_by_direction_mₑ": {"in the ab plane": 1.7, "along c": 5.9}, "hole_density_of_states_mass_mₑ": 4.6, "effective_density_of_valence_states_at_300_K_per_cm3": 2.5e+20, "valence_top_at": "A", "distance_to_the_next_valence_band_eV": 0.0}, "ground_state": {"method": "r²SCAN+rVV10", "program": "dft", "energy_above_hull_meV_per_atom": 0, "magnetic_order": "none"}, "notes_on_the_results": {"notes": ["Two bands meet at the valence top, to within 5 meV."]}, "run_times": {"this_property": ["r²SCAN+rVV10 single point with band energies, 5 runs (4 atoms, 5×5×5 k-mesh): from 7 s (bands at 70 k-points) to 18 s (bands at 291 k-points) on 4 vCPUs, summing to 55 s.", "BoltzTraP2, band interpolation and Boltzmann transport (4 atoms, 3 bands, 572 irreducible k-points): 12 s on 4 vCPUs (AMD EPYC).", "Together these used 4.5 vCPU-minutes."]}}